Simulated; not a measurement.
{"material": "C2/m Ga₄GeO₈(001) on I-42d CuInTe₂(110)", "family": "junctions of semiconductors and insulators", "design": {"substrate": "CuInTe2", "film": "Ga4GeO8", "fit": 1}, "method": "One abrupt interface between two stoichiometric slabs in vacuum, at 0 K, with the film strained to the substrate. Each crystal was relaxed beforehand in r²SCAN+rVV10 in VASP. The learned potential PET-MAD ranked its faces and endings, and with D3 chose the arrangement, and but for a ferromagnet set the film's thinning and inner displacements and each slab's far face, which DFT holds as they are. r²SCAN+rVV10 in our DFT code (PAW, 480 eV, dipole correction) relaxed up to 6 Å on each side of the interface, and the same atoms of each slab alone, for up to three pairs of endings. The values are those of the pair with the highest work of separation less what its two cuts cost in the potential. Band edges are those of the unstrained bulk crystals in HSE06, plus any spin–orbit shift from r²SCAN in VASP, lined up by the atoms' potentials in each slab's middle, and followed to the interface along any field there.", "check_against_measurements": {"summary": "The valence offsets were compared with published measurements on 103 pairs, whatever face was measured, and the conduction offsets on 40, many of them derived from measured gaps. They were 0.91 and 0.93 eV off (root mean square). Half of the valence offsets were within 0.38 eV, but 19 missed by over 1 eV, and the worst by 3.9 eV. Sorted afterwards, those with a face that is said to be made neutral by a partly filled plane, or with a warning of a field, did no better than predicting no change, and those with a gap of over 6 eV were about 1.2 eV off. The work and the dipole are unchecked. About a fifth of the library was added after this comparison: most of its magnets, ordered alloys and semimetals, every crystal of over 24 atoms, and those with Pr, Nd or a noble gas.", "properties": {"valence offset": {"bar": "missed, with a mean error in a change of 0.92 eV, against a bar of 0.35 and 1.76 for predicting no change", "least_change_taken_as_resolved": "0.95 eV"}, "conduction offset": {"bar": "missed, with a mean error in a change of 0.70 eV, against a bar of 0.35 and 1.42 for predicting no change", "least_change_taken_as_resolved": "0.95 eV"}}}, "known_limit": "Our DFT code often warns that a k-mesh, which is shifted off Γ, lacks the crystal's symmetry. For 107 bulk crystals with that warning, the HSE06 gaps were within 0.1 eV of VASP's. Its effect on the slabs is untested.", "warnings": ["Nothing tests whether the two crystals would react, or whether this interface could be grown. Other faces, endings or oxygen contents can give very different values."], "caution": "Some of these results are doubtful; see the notes after them.", "substrate": {"formula": "CuInTe2", "space_group": "I-42d", "lattice_lengths_A": [6.209, 6.209, 12.407], "face": "(110)", "cells_in_the_ending": 1, "outer_planes_before_relaxing": "CuInTe, Te at 0.3 Å, CuInTe at 2.3 Å, Te at 2.5 Å", "hse06_gap_eV": 0.83, "spin_orbit_coupling_included": true, "bare_ionisation_energy_eV": 5.0, "bare_electron_affinity_eV": 4.17}, "film": {"formula": "Ga4GeO8", "space_group": "C2/m", "lattice_lengths_A": [12.183, 3.007, 9.402], "face": "(001)", "cells_in_the_ending": 1, "outer_planes_before_relaxing": "O, Ga at 0.8 Å, GaO at 1.3 Å, O at 1.9 Å", "hse06_gap_eV": 4.25, "spin_orbit_coupling_included": true, "bare_ionisation_energy_eV": 9.01, "bare_electron_affinity_eV": 4.77}, "fit": "3 cells of Ga₄GeO₈(001) on 1 of CuInTe₂(110), with [1-30] along [1-11], in 54.5 Å² and 161 atoms; the film is strained by +1.8% and −2.7% in the plane and +0.4% along its normal", "values": {"valence_offset_eV": -3.24, "conduction_offset_eV": 0.18, "work_of_separation_J_per_m2": 0.91, "shortest_distance_across_A": 2.03, "interface_dipole_eV": 0.77, "alignment": "straddling (type I), with the lower conduction edge in CuInTe₂ and the higher valence edge in CuInTe₂"}, "standard_errors": {}, "definitions": {"valence_offset_eV": "The film's valence edge less the substrate's.", "conduction_offset_eV": "The film's conduction edge less the substrate's.", "work_of_separation_J_per_m2": "The energy to part the interface into two relaxed slabs, with the film still strained.", "shortest_distance_across_A": "The shortest distance between an atom of the substrate and one of the film.", "interface_dipole_eV": "How far joining raises the film's levels against the substrate's, from where a common vacuum level puts them."}, "search": ["the learned potential PET-MAD, with D3's dispersion, relaxed 32 placings, and has a work of separation of 0.89 J/m² for this one", "CuInTe₂ ends, before relaxing and in one cell of its face, in CuInTe, Te at 0.3 Å, CuInTe at 2.3 Å, Te at 2.5 Å", "Ga₄GeO₈ ends, before relaxing and in one cell of its face, in O, Ga at 0.8 Å, GaO at 1.3 Å, O at 1.9 Å"], "other_endings": [], "bonding": "shortest distance across 2.03 Å (O–Cu, the film's atom first); contacts within 1.17 times their covalent radii and 0.7 Å of both atoms' shortest: O–Cu 1.8 per nm² at 2.03 Å, O–In 3.7 per nm² at 2.17–2.18 Å, Ga–Te 3.7 per nm² at 2.74–2.83 Å", "structure": {"cell_A": [[7.6, 0.0, 0.0], [-2.527, 7.167, 0.0], [0.0, 0.0, 60.48]], "symbols": "Te Cu In Te Te Cu In Te Te Cu In Te Te Cu In Te Te Cu In Te Te Cu In Te Te Cu In Te Te Cu In Te Te Cu In Te Te Cu In Te Te Cu In Te O Ga O Ga O O Ge O O Ga O Ga O O Ga O Ga O O Ge O O Ga O Ga O O Ga O Ga O O Ge O O Ga O Ga O O Ga O Ga O O Ge O O Ga O Ga O O Ga O Ga O O Ge O O Ga O Ga O O Ga O Ga O O Ge O O Ga O Ga O O Ga O Ga O O Ge O O Ga O Ga O O Ga O Ga O O Ge O O Ga O Ga O O Ga O Ga O O Ge O O Ga O Ga O", "substrate_atoms": 44, "positions_from_the_learned_potential_A": [[-0.02, 2.8, 7.18], [2.16, 3.86, 7.99], [7.07, 0.18, 8.0], [2.29, 6.18, 7.07], [3.76, 2.51, 9.39], [1.48, 7.07, 9.33], [-1.27, 3.65, 9.52], [-1.06, 6.42, 9.69], [2.63, 6.36, 11.55], [-2.52, 7.16, 11.68], [2.54, 3.55, 11.7], [-0.08, 2.56, 11.85], [-1.35, 6.15, 13.74], [6.34, 3.58, 13.89], [3.8, 0.0, 13.89], [3.89, 2.81, 14.04], [0.09, 2.81, 15.94], [2.54, 3.58, 16.09], [7.6, 0.0, 16.09], [2.45, 6.15, 16.24], [3.72, 2.56, 18.13], [3.8, 0.0, 18.28], [6.34, 3.58, 18.28], [-1.17, 6.39, 18.43], [2.63, 6.39, 20.33], [7.6, 0.0, 20.48], [2.54, 3.58, 20.48], [-0.08, 2.56, 20.63], [-1.35, 6.15, 22.52], [6.34, 3.58, 22.67], [3.8, 0.0, 22.67], [3.89, 2.81, 22.82], [0.12, 2.82, 24.68], [2.56, 3.58, 24.9], [7.58, 0.03, 24.85], [2.45, 6.14, 25.02], [3.81, 2.5, 26.88], [1.23, 7.12, 27.07], [-1.26, 3.66, 26.99], [-1.21, 6.42, 27.17], [2.51, 6.3, 29.11], [7.42, 0.01, 29.08], [2.93, 3.48, 29.31], [0.11, 2.58, 29.11], [4.74, 3.97, 53.41], [5.97, 3.1, 52.42], [-0.03, 1.97, 52.73], [1.78, 2.49, 52.52], [-0.89, 4.37, 51.32], [3.99, 4.51, 50.66], [5.66, 5.12, 49.91], [5.66, 3.32, 49.29], [4.99, 5.59, 48.24], [6.39, 2.79, 47.72], [0.5, 3.37, 47.55], [3.76, 4.67, 47.12], [5.38, 3.52, 46.33], [1.07, 1.2, 45.76], [-1.53, 4.83, 44.98], [0.05, 3.74, 44.55], [0.06, 1.94, 44.37], [4.84, 3.9, 43.86], [0.75, 1.43, 42.73], [4.22, 4.35, 42.19], [-1.62, 4.89, 41.65], [1.89, 2.41, 40.52], [-0.93, 4.38, 40.0], [6.69, 2.58, 39.83], [0.66, 1.49, 39.4], [5.66, 5.12, 38.62], [1.35, 2.79, 38.05], [4.66, 4.03, 37.27], [6.24, 2.94, 36.83], [0.34, 3.53, 36.66], [5.18, 5.47, 36.1], [1.06, 3.01, 35.04], [2.8, 3.57, 34.47], [4.52, 4.13, 33.79], [0.25, 1.81, 32.92], [5.2, 3.66, 32.1], [-0.7, 4.29, 31.93], [0.88, 3.13, 31.81], [4.0, 4.4, 30.96], [-1.17, 6.36, 53.41], [0.06, 5.49, 52.42], [1.66, 4.36, 52.73], [3.47, 4.88, 52.52], [0.8, 6.76, 51.32], [-1.92, 6.9, 50.66], [2.28, 0.34, 49.91], [-0.24, 5.71, 49.29], [1.61, 0.82, 48.24], [0.48, 5.18, 47.72], [2.19, 5.76, 47.55], [-2.15, 7.06, 47.12], [-0.53, 5.91, 46.33], [2.76, 3.58, 45.76], [2.69, 0.05, 44.98], [1.74, 6.13, 44.55], [1.75, 4.32, 44.37], [-1.06, 6.29, 43.86], [2.44, 3.81, 42.73], [-1.69, 6.74, 42.19], [2.6, 0.11, 41.65], [3.58, 4.8, 40.52], [0.77, 6.77, 40.0], [0.78, 4.96, 39.83], [2.35, 3.88, 39.4], [2.28, 0.34, 38.62], [3.04, 5.18, 38.05], [-1.25, 6.42, 37.27], [0.33, 5.33, 36.83], [2.04, 5.92, 36.66], [1.8, 0.69, 36.1], [2.76, 5.39, 35.05], [4.49, 5.95, 34.48], [-1.43, 6.56, 33.79], [1.94, 4.2, 32.87], [-0.8, 6.12, 32.06], [0.94, 6.66, 32.0], [2.59, 5.54, 31.75], [-1.99, 6.94, 30.96], [3.05, 1.58, 53.41], [4.28, 0.71, 52.42], [3.35, 6.75, 52.73], [0.08, 0.1, 52.52], [5.02, 1.98, 51.32], [2.3, 2.12, 50.66], [3.97, 2.73, 49.91], [3.97, 0.93, 49.29], [3.3, 3.2, 48.24], [4.7, 0.4, 47.72], [6.41, 0.98, 47.55], [2.07, 2.28, 47.12], [3.69, 1.13, 46.33], [4.45, 5.97, 45.76], [4.38, 2.44, 44.98], [5.96, 1.35, 44.55], [3.45, 6.71, 44.37], [3.15, 1.52, 43.86], [4.13, 6.2, 42.73], [2.52, 1.96, 42.19], [4.29, 2.5, 41.65], [0.2, 0.02, 40.52], [4.98, 1.99, 40.0], [5.0, 0.19, 39.83], [4.04, 6.27, 39.4], [3.97, 2.73, 38.62], [7.26, 0.4, 38.05], [2.97, 1.65, 37.27], [4.55, 0.56, 36.83], [6.25, 1.14, 36.66], [3.48, 3.08, 36.09], [6.96, 0.62, 35.05], [1.11, 1.18, 34.49], [2.82, 1.78, 33.79], [3.61, 6.54, 32.91], [3.49, 1.3, 32.1], [5.25, 1.82, 31.79], [6.83, 0.71, 31.87], [2.37, 2.2, 30.96]], "relaxed_positions_A": [[-0.02, 2.8, 7.18], [2.16, 3.86, 7.99], [7.07, 0.18, 8.0], [2.29, 6.18, 7.07], [3.76, 2.51, 9.39], [1.48, 7.07, 9.33], [-1.27, 3.65, 9.52], [-1.06, 6.42, 9.69], [2.63, 6.36, 11.55], [-2.52, 7.16, 11.68], [2.54, 3.55, 11.7], [-0.08, 2.56, 11.85], [-1.35, 6.15, 13.74], [6.34, 3.58, 13.89], [3.8, 0.0, 13.89], [3.89, 2.81, 14.04], [0.09, 2.81, 15.94], [2.54, 3.58, 16.09], [7.6, 0.0, 16.09], [2.45, 6.15, 16.24], [3.72, 2.56, 18.13], [3.8, 0.0, 18.28], [6.34, 3.58, 18.28], [-1.17, 6.39, 18.43], [2.63, 6.39, 20.33], [7.6, 0.0, 20.48], [2.54, 3.58, 20.48], [-0.08, 2.56, 20.63], [-1.35, 6.15, 22.52], [6.34, 3.58, 22.67], [3.8, 0.0, 22.67], [3.89, 2.81, 22.82], [0.11, 2.81, 24.69], [2.55, 3.58, 24.88], [7.59, 0.01, 24.85], [2.45, 6.14, 25.03], [3.78, 2.52, 26.88], [1.21, 7.15, 27.02], [-1.27, 3.66, 26.97], [-1.21, 6.42, 27.19], [2.49, 6.35, 29.12], [7.43, -0.02, 29.08], [2.91, 3.52, 29.3], [0.08, 2.57, 29.14], [4.72, 3.99, 53.39], [5.95, 3.12, 52.39], [-0.05, 1.99, 52.71], [1.76, 2.51, 52.5], [-0.91, 4.39, 51.3], [3.97, 4.53, 50.64], [5.64, 5.14, 49.88], [5.65, 3.34, 49.26], [4.98, 5.61, 48.21], [6.38, 2.81, 47.7], [0.48, 3.39, 47.53], [3.74, 4.69, 47.09], [5.36, 3.54, 46.31], [1.05, 1.21, 45.74], [-1.54, 4.85, 44.96], [0.03, 3.76, 44.52], [0.05, 1.95, 44.35], [4.83, 3.92, 43.84], [0.74, 1.44, 42.71], [4.2, 4.37, 42.17], [-1.64, 4.91, 41.62], [1.87, 2.43, 40.5], [-0.94, 4.4, 39.98], [6.67, 2.59, 39.81], [0.64, 1.51, 39.38], [5.65, 5.14, 38.59], [1.33, 2.81, 38.02], [4.65, 4.05, 37.24], [6.22, 2.96, 36.81], [0.33, 3.55, 36.63], [5.17, 5.48, 36.1], [1.06, 3.02, 35.04], [2.79, 3.59, 34.44], [4.51, 4.15, 33.8], [0.25, 1.81, 32.92], [5.2, 3.67, 32.09], [-0.7, 4.3, 31.95], [0.87, 3.13, 31.8], [4.0, 4.41, 30.96], [-1.19, 6.38, 53.39], [0.04, 5.51, 52.39], [1.64, 4.38, 52.71], [3.45, 4.9, 52.5], [0.78, 6.78, 51.3], [-1.94, 6.92, 50.64], [2.26, 0.36, 49.88], [-0.26, 5.72, 49.26], [1.59, 0.83, 48.21], [0.47, 5.19, 47.7], [2.17, 5.78, 47.53], [-2.17, 7.08, 47.09], [-0.54, 5.93, 46.31], [2.74, 3.6, 45.74], [2.67, 0.07, 44.96], [1.72, 6.15, 44.52], [1.74, 4.34, 44.35], [-1.08, 6.31, 43.84], [2.43, 3.83, 42.71], [-1.71, 6.76, 42.17], [2.58, 0.13, 41.62], [3.57, 4.82, 40.5], [0.75, 6.79, 39.98], [0.76, 4.98, 39.81], [2.33, 3.89, 39.38], [2.26, 0.36, 38.59], [3.02, 5.2, 38.02], [-1.26, 6.44, 37.24], [0.31, 5.35, 36.81], [2.02, 5.94, 36.63], [1.79, 0.7, 36.1], [2.75, 5.4, 35.05], [4.49, 5.96, 34.46], [-1.43, 6.56, 33.8], [1.93, 4.21, 32.86], [-0.8, 6.12, 32.06], [0.93, 6.66, 32.02], [2.59, 5.55, 31.75], [-2.0, 6.95, 30.97], [3.03, 1.6, 53.39], [4.26, 0.73, 52.39], [3.33, 6.77, 52.71], [0.07, 0.12, 52.5], [5.0, 2.0, 51.3], [2.28, 2.14, 50.64], [3.95, 2.75, 49.88], [3.96, 0.95, 49.26], [3.28, 3.22, 48.21], [4.68, 0.42, 47.7], [6.39, 1.0, 47.53], [2.05, 2.3, 47.09], [3.67, 1.15, 46.31], [4.43, 5.99, 45.74], [4.36, 2.46, 44.96], [5.94, 1.37, 44.52], [3.43, 6.73, 44.35], [3.14, 1.53, 43.84], [4.12, 6.22, 42.71], [2.51, 1.98, 42.17], [4.27, 2.52, 41.62], [0.18, 0.04, 40.5], [4.97, 2.01, 39.98], [4.98, 0.21, 39.81], [4.02, 6.28, 39.38], [3.95, 2.75, 38.59], [7.24, 0.42, 38.02], [2.95, 1.66, 37.24], [4.53, 0.57, 36.81], [6.24, 1.16, 36.63], [3.47, 3.09, 36.09], [6.96, 0.63, 35.05], [1.11, 1.19, 34.47], [2.81, 1.79, 33.79], [3.61, 6.55, 32.91], [3.49, 1.3, 32.09], [5.25, 1.83, 31.82], [6.81, 0.73, 31.85], [2.37, 2.21, 30.96]], "largest_force_eV_per_A": 0.064}, "notes_on_the_results": {"warnings": ["Alone, the slab of Ga₄GeO₈ has states deep in its gap, as a face that isn't fully reconstructed does. Its bare levels, the dipole and the work may therefore be far from a real surface's."]}, "run_times": ["structure search with the learned potential PET-MAD and D3 (161 atoms): 375 s on 16 vCPUs (Intel Xeon).", "r²SCAN+rVV10 potentials and edges of a bulk crystal in our DFT code, 2 runs (8 to 13 atoms): 7 to 10 s each on 16 vCPUs (AMD EPYC, Intel Xeon).", "HSE06 band edges of a bulk crystal in our DFT code, 2 runs (8 to 13 atoms): 13 to 14 s each on 16 vCPUs (AMD EPYC, Intel Xeon).", "r²SCAN+rVV10 relaxation of a slab in our DFT code, 3 runs (44 to 161 atoms): 55 to 395 s each on 16 vCPUs (AMD EPYC).", "r²SCAN+rVV10 single point of a slab in our DFT code, 3 runs (44 to 161 atoms): 82 to 358 s each on 16 vCPUs (AMD EPYC, Intel Xeon)."]}